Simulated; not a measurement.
{"material": "Fm-3m Co₂MnSi(111) on Fm-3m CeO₂(111)", "family": "metals on semiconductors and insulators", "design": {"substrate": "CeO2", "film": "Co2MnSi", "fit": 1}, "method": "Our DFT code. r²SCAN+rVV10 with PAW at 480 eV and a dipole correction, on two stoichiometric slabs that meet at one interface, in vacuum. A metal's slab is about 12 Å thick, and another's about 18 to 22 Å, or less in the densest crystals. The learned potential PET-MAD, with D3, thins the strained film, relaxes each slab's far face, and searches the placings of a few stored endings. It moves a magnetic metal, and some other magnets, only as a whole, and those thin as a usual metal does. For up to three pairs of endings, DFT then relaxes up to 6 Å on each side of the interface, with the rest of the film rigid, and the same atoms of each slab alone. The values are those of the pair with the highest work of separation less the cost of its two cuts, which is the potential's less what the bare slabs gain in DFT. Band edges are the unstrained bulk crystals' in HSE06, plus spin–orbit shifts from r²SCAN in VASP where an element is as heavy as Cu (in a magnet, only with Se, Br, Te or I). They are lined up by the atoms' potentials in each slab's middle, and followed to the interface along any field there. Where a metal's carriers enter r²SCAN's own bands, they are read just behind the relaxed atoms. The crystals were relaxed once beforehand in VASP's r²SCAN+rVV10, and PET-MAD ranked their faces.", "check_against_measurements": {"summary": "The barriers were compared with published measurements on 249 pairs, whatever face was measured and with a pair's two barriers related by its measured gap, and were 0.45 eV off for electrons and 0.53 for holes (root mean square), with the largest misses on wide gaps. Their differences between two substrates under one metal beat predicting none, though for electrons only narrowly without the gaps of over 5 eV, but those between two metals on one substrate didn't: they were 0.44 eV off against 0.38, though 70% of those measured at 0.2 eV or more had the right sign. The works were compared with those of 62 pairs, mostly from liquid drops on ceramics or glass and then raised by 28% (the median by which the solid metals' calculated surface energies exceed their liquids' measured surface tensions), and were 0.76 J/m² too high on average, most of all on nitrides, SiC and diamond, and their differences were worse than predicting none (1.04 against 0.54 J/m²). The dipole is unchecked. Where two metals' barriers were calculated to differ by 0.65 eV or more, the measured difference was typically a third of that, so a ranking of metals is the calculation's, and may not hold in real contacts. The 25 electron barriers that were calculated at 0.6 eV or less, with 1.5 eV or more for holes, were 0.5 eV too low on average. About a fifth of the library was added after this comparison: most of its magnets, ordered alloys and semimetals, every crystal of over 24 atoms, and those with Pr, Nd or a noble gas. Eleven electron barriers with those metals, seven of them Cr's, were then 0.77 eV off, or 0.43 without Cr on BN, which was 2.2 eV too low. Three more were stopped unfinished.", "properties": {"electron barrier": {"bar": "missed, with an error in a change of substrate of 0.63 eV, against a bar of 0.40 and 1.31 for predicting no change", "least_change_taken_as_resolved": "0.65 eV"}, "hole barrier": {"bar": "missed, with an error in a change of substrate of 0.80 eV, against a bar of 0.40 and 1.71 for predicting no change", "least_change_taken_as_resolved": "0.8 eV"}}, "failed": {"a barrier's change between two metals on one substrate": "an error of 0.44 eV, against a bar of 0.40 and 0.38 for predicting no change", "work of separation": "an error in a change of 1.04 J/m², against a bar of 0.45 and 0.54 for predicting no change"}}, "known_limit": "Against measurements of liquid metals on crystals with a gap, this method's works of separation did worse than predicting no change. They are those of ideal, clean faces, and can be many times the measured ones, above all on diamond, SiC and nitrides.", "no_result": "The electrons did not reach self-consistency.", "run_times": ["structure search with the learned potential PET-MAD and D3 (34 atoms): 96 s on 16 vCPUs (Intel Xeon).", "r²SCAN+rVV10 potentials and edges of a bulk crystal in our DFT code (3 atoms): 14 s on 16 vCPUs (AMD EPYC).", "HSE06 band edges of a bulk crystal in our DFT code (3 atoms): 74 s on 16 vCPUs (AMD EPYC).", "r²SCAN+rVV10 relaxation of a slab in our DFT code, 10 runs (18 to 34 atoms): 63 to 8,778 s each on 16 vCPUs (AMD EPYC, Intel Xeon).", "r²SCAN+rVV10 relaxation of a slab in our DFT code, 3 runs (16 atoms): 96 to 393 s each on 16 vCPUs (Intel Xeon).", "r²SCAN+rVV10 single point of a slab in our DFT code (18 atoms): 70 s on 16 vCPUs (AMD EPYC).", "r²SCAN+rVV10 single point of a slab in our DFT code, 3 runs (16 atoms): 78 to 190 s each on 16 vCPUs (Intel Xeon)."]}